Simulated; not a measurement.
{"film": "amorphous In–Ga–Zn oxide (In:Ga:Zn = 4:1:1)", "defect": "one added Cl", "series": "Added Cl atoms in amorphous In–Ga–Zn oxide (In:Ga:Zn = 4:1:1), from site to site", "method": "Plane-wave PAW DFT in our DFT code, at the one k-point (¼, ¼, ¼) and at the film's own fixed lattice. r²SCAN found the structures, with the middle of a smooth cutoff at 330 eV in the searches and then at 540 eV. HSE06, DD-PBE0 and HISS are single points at those structures, at 510 eV. DD-PBE0 has 1/ε∞ = 0.257 of exact exchange, by the film's calculated ε∞, and HISS is a double range-separated hybrid. An even number of electrons was relaxed without spin, and then tested for a lower magnetic state in r²SCAN, but not in the hybrids. \"HSE06, relaxed\" is no single point, but has each structure converged again in HSE06. At each charge DFT relaxed starting structures about the site. Where a first round of those gave a form of the wanted sort, with an even number of electrons, a learned potential proposed more. The lowest form of that sort was taken, which needn't be the lowest in the cell. Where hops were searched, it then settled, step by step, into any lower minimum that it reaches with its charge kept, either over less than 0.2 eV or, if that minimum is no hop away, by a way no higher than its lowest hop. The film wasn't annealed about it. Only the ion Cl⁻ was searched, between the film's atoms or in the place of an O that it pushes out. The first starts lay within about 3.5 Å of the chosen O, and were followed wherever they relaxed to. A hop moves the defect by over 1.5 Å, or changes which anions are bonded to each other. It keeps its charge all the way, and in r²SCAN has a barrier back of at least 0.15 eV. Ways on which the charge leaves for a band weren't aimed at, and don't count. A move of under 2.5 Å counts only if the ion both loses a metal and gains one. Changing places with an O was hardly searched. A hop may only cross the void that it's in, and leaving that can take several times as much, so the lowest doesn't show how mobile it is. A hop's barrier is r²SCAN's highest saddle over the start, with no zero-point energy or correction for images. Where it has several, those within 0.1 eV of that one were tested too, and some lower ones, as where its prefactor is large. Its rate adds the waiting time over any of them that lengthens the wait by a quarter or more in some method. An untested one may still be the slowest. A rate is along that one way, and counts no time in any minimum but the start. A hop's end may fall further. A single hop may be undone, so these aren't the activation energies of diffusion. Climbing-image nudged elastic bands (NEBs) ran towards the likeliest neighbouring minima. A saddle was sought at each hump, and any that converged was relaxed down both sides, until saddles, or NEBs with no hump, joined the two ends, or a few rounds had run. The lowest hops found are given, with each sort of end in turn. Rates are from harmonic transition-state theory with quantum modes and no thermal expansion, times Skodje and Truhlar's tunnelling factor for a parabolic barrier. A prefactor is one saddle's rate divided by exp(−barrier/kT), so it includes the zero-point energy, which the barrier leaves out. Every method's rate has r²SCAN's prefactor, in which any other mode within 15 cm⁻¹ of zero counts as 15. The modes are the whole cell's, at the lower cutoff. Structures and charges are r²SCAN's. A way that was still unjoined after a few rounds of NEBs was dropped, unless those put it under every joined hop, in which case more were run. In, Ga and Zn count as bonded to O, F or N within 2.65, 2.35 and 2.5 Å, and to Cl within 0.35 more. Two anions are bonded within 2.1 Å, or 2.3 with Cl. A metal's count of O leaves out an added O₂. Its bond to O is broken or made if it passes that length by 0.15 Å on both sides.", "film's_making": "The film is modelled by 7 cubic, periodic and stoichiometric cells of 174 atoms, with no surface and no hydrogen of their own. A learned potential cooled each from a melt, at 10 K/ps from 1,900 to 700 K, at no pressure. 1 more of this film's cells was dropped for beginning to crystallise. r²SCAN relaxed the cells to zero pressure, though a cube keeps a shear stress of about 1 GPa, and aged them: it put a vacancy (neutral, and +2) or a proton at each O, or a hydride beside each metal atom, relaxed, undid that and relaxed again, and kept any form that was over 0.04 eV lower with no O–O or metal–metal bond. A wider search can still find lower ones. A sputtered or ALD film isn't made so, and its structure may differ.", "known_errors": "At 14 sites of seven such defects in two compositions, r²SCAN's search was repeated with about twice the starts and paths. Two, of F and Cl in an O's place, found lower starts and hadn't ended. Of the others' 14 lowest barriers, eight stayed within 0.05 eV, and six fell, by 3 to 23%, so a lower hop is often missed. Converged again in cells four times as large, in r²SCAN at the lower cutoff, 13 barriers moved by 0.06 eV (root mean square; 4% of their mean), and one of them by about 20%. Another, which moves 26 atoms, didn't converge there. At the same structures, 94 r²SCAN barriers, none of them O₂'s, differed in VASP by 0.05 eV (root mean square; 4% of their mean), and the oxide ion's by 9%. Against the RPA at the same structures, 131 barriers of F, Cl, N₂ and the oxide ion differed by 8% in r²SCAN, 4% in HSE06, 5% in DD-PBE0 and 14% in HISS (root mean squares, over their mean of 1.3 eV). These defects' prefactors weren't tested, and nor was the harmonic approximation.", "lab_check": "We know of no measured barrier or rate that is surely this defect's, so these values are unchecked.", "cell": {"atoms": "In48 Ga12 Zn12 O102", "side_Å": 13.17, "film's_density_g/cm³": 6.37}, "site": "cell 6, site 86, an O that was chosen at random, apart from its cell's others", "charges": [{"charge": "−1", "start": {"it_is": "a chloride ion", "its_anions": [{"atom": "Cl", "its_metals_(and_how_many_O_each_has)": "Zn at 2.33 Å (3 O), Zn at 2.52 Å (4 O), In at 2.64 Å (5 O)", "Bader_charge_e": -0.65}]}, "search": "42 relaxations at neighbouring places, 54 NEBs and 22 saddles, some of which may be the same", "hops": [{"hop": "Cl moves to another place", "its_move_Å": 1.87, "its_metals": {"kept": "Zn2", "lost": "In", "gained": "In"}, "saddles_on_the_way": 8, "at_the_highest": "a rearrangement on the way", "film's_change": {"furthest_move": "O by 2.92 Å", "move_over_0.5_Å": "11 O, 1 Cl, 2 Zn, 2 Ga and 3 In", "bonds_broken": "8 In–O, 1 Ga–O and 5 Zn–O", "bonds_made": "10 In–O, 1 Ga–O and 5 Zn–O"}, "saddle": {"its_unstable_mode_moves_most": "O", "its_anions": [{"atom": "Cl", "its_metals_(and_how_many_O_each_has)": "Zn at 2.32 Å (4 O), In at 2.54 Å (5 O)", "Bader_charge_e": -0.63}], "moving_O's_metals": "Zn at 1.92 Å (4 O), Zn at 2.02 Å (5 O), Zn at 2.14 Å (4 O)", "atoms_within_3.5_Å_of_the_moving_O_xyz": "O 0.00 0.00 0.00; Zn 0.91 1.69 0.06; Zn -1.63 -0.84 0.86; Zn 0.40 -1.61 -1.35; Ga -1.91 1.55 -0.70; O -0.80 -2.54 0.04; O -0.88 2.47 0.62; Cl 1.10 0.20 -2.63; O -2.86 0.02 -0.47; O 2.42 1.21 1.61; Ga 0.46 -2.85 1.41; O 1.98 -1.86 1.85; In 3.20 -0.55 0.72; O -2.08 0.21 2.63", "imaginary_wavenumber_cm⁻¹": 111}, "end": {"it_is": "a chloride ion", "its_anions": [{"atom": "Cl", "its_metals_(and_how_many_O_each_has)": "Zn at 2.39 Å (3 O), In at 2.44 Å (4 O), Zn at 2.52 Å (3 O)", "Bader_charge_e": -0.61}]}, "end_over_the_start_eV": {"r²SCAN": 1.33, "HSE06": 1.47, "DD-PBE0": 1.48, "HISS": 1.72, "HSE06, relaxed": 1.47}, "barrier_eV": {"r²SCAN": 2.06, "HSE06": 2.3, "DD-PBE0": 2.32, "HISS": 2.73, "HSE06, relaxed": 2.32}, "barrier's_range_across_methods": {"eV": 0.67, "percent_of_their_mean": 29}, "zero-point_change_eV": -0.13, "rates": {"100 °C": {"prefactor_THz": 12000.0, "log10_of_the_rate_per_second": {"r²SCAN": -11.7, "HSE06": -15.0, "DD-PBE0": -15.3, "HISS": -20.8, "HSE06, relaxed": -15.3}, "range_in_decades": 9.1}, "250 °C": {"prefactor_THz": 7700.0, "log10_of_the_rate_per_second": {"r²SCAN": -3.9, "HSE06": -6.3, "DD-PBE0": -6.5, "HISS": -10.4, "HSE06, relaxed": -6.5}, "range_in_decades": 6.5}, "400 °C": {"prefactor_THz": 6400.0, "log10_of_the_rate_per_second": {"r²SCAN": 0.4, "HSE06": -1.4, "DD-PBE0": -1.6, "HISS": -4.6, "HSE06, relaxed": -1.6}, "range_in_decades": 5.0}}, "notes": ["Its prefactor is unusually large, as the modes are much softer at the saddle. The harmonic rate may be too high, or another of its saddles may limit it.", "Much of the cell rearranges on the way, so its barrier and prefactor may depend strongly on the cell's size."]}, {"hop": "Cl moves to another place", "its_move_Å": 2.6, "its_metals": {"kept": "none", "lost": "InZn2", "gained": "In2Zn"}, "saddles_on_the_way": 7, "film's_change": {"furthest_move": "O by 4.02 Å", "move_over_0.5_Å": "3 O, 1 Cl, 1 Ga, 1 Zn and 1 In", "bonds_broken": "4 In–O, 1 Ga–O and 2 Zn–O", "bonds_made": "5 In–O, 1 Ga–O and 2 Zn–O"}, "saddle": {"its_unstable_mode_moves_most": "O", "its_anions": [{"atom": "Cl", "its_metals_(and_how_many_O_each_has)": "Zn at 2.35 Å (4 O), Zn at 2.47 Å (3 O), In at 2.59 Å (5 O)", "Bader_charge_e": -0.64}], "moving_O's_metals": "Ga at 1.92 Å (5 O), Zn at 1.96 Å (3 O), Zn at 2.13 Å (4 O), Zn at 2.39 Å (5 O)", "atoms_within_3.5_Å_of_the_moving_O_xyz": "O 0.00 0.00 0.00; Ga -1.47 1.23 0.00; Zn 1.26 1.48 0.26; Zn 0.81 -1.86 -0.65; Zn -1.47 -1.15 1.50; O -0.31 2.23 1.33; O -2.66 -0.09 0.39; Cl 2.58 -0.33 -0.76; O -1.31 1.70 -1.79; O -0.32 -2.66 0.82; In -0.85 -0.01 -2.80; O -0.63 -2.23 -2.02", "imaginary_wavenumber_cm⁻¹": 111}, "end": {"it_is": "a chloride ion", "its_anions": [{"atom": "Cl", "its_metals_(and_how_many_O_each_has)": "Zn at 2.31 Å (3 O), In at 2.81 Å (5 O), In at 2.91 Å (6 O)", "Bader_charge_e": -0.66}]}, "end_over_the_start_eV": {"r²SCAN": 0.9, "HSE06": 1.0, "DD-PBE0": 1.01, "HISS": 1.27, "HSE06, relaxed": 1.0}, "barrier_eV": {"r²SCAN": 2.29, "HSE06": 2.51, "DD-PBE0": 2.54, "HISS": 2.98, "HSE06, relaxed": 2.52}, "barrier's_range_across_methods": {"eV": 0.69, "percent_of_their_mean": 27}, "zero-point_change_eV": -0.13, "rates": {"100 °C": {"prefactor_THz": 8100.0, "log10_of_the_rate_per_second": {"r²SCAN": -15.0, "HSE06": -18.1, "DD-PBE0": -18.4, "HISS": -24.4, "HSE06, relaxed": -18.1}, "range_in_decades": 9.4}, "250 °C": {"prefactor_THz": 5200.0, "log10_of_the_rate_per_second": {"r²SCAN": -6.3, "HSE06": -8.5, "DD-PBE0": -8.7, "HISS": -13.0, "HSE06, relaxed": -8.5}, "range_in_decades": 6.7}, "400 °C": {"prefactor_THz": 4300.0, "log10_of_the_rate_per_second": {"r²SCAN": -1.5, "HSE06": -3.2, "DD-PBE0": -3.4, "HISS": -6.7, "HSE06, relaxed": -3.2}, "range_in_decades": 5.2}}, "notes": ["Its prefactor is unusually large, as the modes are much softer at the saddle. The harmonic rate may be too high, or another of its saddles may limit it."]}], "barriers_of_the_other_hops_that_were_found,_in_r²SCAN_at_the_lower_cutoff_eV": [2.61], "notes": ["While its hops were searched, it settled 0.05 eV under the first search's lowest form, in r²SCAN, and they start from there."]}], "note_on_the_runs": "A run of rough relaxations has up to four, with the time of all and the steps of the longest.", "run_times": ["rough r²SCAN relaxations of a search, in our DFT code, 12 runs (175 atoms): 119 to 1,825 s each on 4 vCPUs (AMD EPYC, Intel Xeon).", "rough r²SCAN bands, with their saddles and descents, in our DFT code, 54 runs (175 atoms): 470 to 6,617 s each on 4 vCPUs (AMD EPYC, Intel Xeon).", "r²SCAN saddle search and single point, in our DFT code, 2 runs (175 atoms): 270 to 495 s each on 8 vCPUs (AMD EPYC, Intel Xeon).", "single points in HSE06, DD-PBE0, HISS, with the search for lower states, in our DFT code, 4 runs (175 atoms): 45 to 94 s each on one H100.", "HSE06 saddle search and single point, in our DFT code, 2 runs (175 atoms): 40 to 41 s each on one H100.", "r²SCAN relaxation and single point, in our DFT code, 2 runs (175 atoms): 219 s each on 8 vCPUs (AMD EPYC).", "HSE06 relaxation and single point, in our DFT code, 2 runs (175 atoms): 23 to 24 s each on one H100.", "the whole cell's rough r²SCAN force constants, by finite differences, in our DFT code, 4 runs (175 atoms): 211 to 290 s each on one H100.", "single points in r²SCAN, HSE06, DD-PBE0, HISS, with the search for lower states, in our DFT code, 2 runs (175 atoms): 44 to 53 s each on one H100."]}